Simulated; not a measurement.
{"what": "One Ar atom of 25 eV hits Si(100)-(2×1), with one H on each dimer atom, after adding 5.1 HCl per nm², along the normal, as an ion from a plasma would", "aimed_at": "point 1 of an evenly scattered sequence", "series": "Other records change one of the energy, the projectile, the angle, the aim and the surface.", "method": "Born–Oppenheimer dynamics on r²SCAN forces from plane-wave PAW DFT in VASP, at a cutoff of 400 eV, with the PAW files Si_GW, H_GW, Cl_h and Ar_GW, the Γ point, Gaussian smearing of 0.08 eV and no dipole correction. Our script moved the atoms by velocity Verlet, with a varying time step. The slab was relaxed in r²SCAN, to forces of 0.04 eV/Å, and starts at rest, with no thermal or zero-point motion. The Ar arrives as a neutral atom with 25 eV far from the surface, and stands for an ion that has been neutralised on its way in. The atoms at the slab's back are on weak springs, with friction and a mass of at least 16 daltons, so that they take up the shock as a deep solid would. Atoms over 6.1 Å to the side of the first contact have a weaker friction, which takes up what would have spread sideways, unless the projectile has touched them or they're off their sites. Spin-polarised states are tried as atoms come loose. They're also tried every 70 steps while a bond is broken. From 150 fs on, up to 32 more trials come every four steps while a recoil of B, C, N, O, S, Se, Mo or W that has been torn from its bonds has no moment, or has come back with a high spin (when a lower one is tried), and up to 20 of them every ten steps while a bond is broken and there's no spin. A torn recoil counts as loose. If a trial's state is lower, and the atom or group that gains the moment is loose, that gets the difference back as motion, having been pulled back by too high a state. Otherwise the difference is lost. Whatever comes clear of the slab is taken out of the cell, and its energy is corrected for the rest of its way by calculating it and the slab apart. The run ends 60 fs after the last atom had 1 eV or was on its way out, or at a limit of time or steps. It goes on for up to 510 fs after the hardest collision while a halogen, or a projectile heavier than He, is driven in and most of the energy is potential, since it may then rebound. If a bond has changed, an atom other than H is over 2 Å from its place, or the slab has gained or lost an atom, it's then relaxed with its back held, which is a sudden quench.", "surface": "The slab was cut from the bulk crystal, with 7 atomic layers and an H-capped back. The lowest 2 layers and their H are held. This is the flat monohydride, whereas a wafer that was last cleaned in HF is rougher and richer in H. The modified layer is the lowest of 11,520 structures that a search on learned potentials tried, of which r²SCAN+rVV10 in our DFT code relaxed and ranked the best. It needn't be the form that a plasma leaves. For this impact it was repeated sideways, to 2 times the area. The cell is Si₁₁₂Cl₁₂H₆₀, over 236 Å², and 12.3 Å thick. Here only 64 atoms count as its back, and the rest are free. Before the impact, as judged by distance, 12 of the cell's 12 Cl atoms are already bonded to the host (as 4 SiCl₃).", "known_errors": "This is one trajectory, and no yield or mean. The first collision changes smoothly with the aim and the energy, but what leaves and what damage stays can change wholly with a shift of a few tenths of an Å, as a real surface's vibrations would bring. The surface is undamaged, where one under a plasma is soon disordered. The electrons stay in their ground state, so an ion's neutralisation energy and any heating of the electrons are left out. Along the part of its path that lies no more than 1 Å outside the slab, Lindhard and Scharff's formula puts the projectile's loss to them at 1.8 eV (7% of its energy), which is only a rough guide for so slow an atom. The usual cells' sizes and frictions were tested with the learned potential NEP89 and a ZBL repulsion, on 780 impacts of Ar at 25 to 75 eV on 13 surfaces, against cells of about 800 to 1,500 atoms, which for the amorphous ones were wider but no deeper. The projectile's fate was the same in 97%, and the energy that it kept differed by a mean 0.4% of the impact's. Where either cell lost an atom off its top, both lost as many in about 70%. The counts of broken bonds differed by 28% of their mean. This sort of impact hasn't been checked against measurements.", "doubts": ["Some of these results are doubtful; see the notes after them."], "depths": "Depths count down from the host's top, which is the highest atom of its own elements in the slab at rest, outside any loose molecule, and are negative above that. Bonds are judged by distance.", "first_atoms_near_the_line_of_flight_in_r²SCAN": [{"atom": "H", "depth_Å": 0.89, "off_the_line_by_Å": 1.07, "bonded_to": "1 Si", "its_shortest_bond_Å": 1.48, "Bader_charge_e": -0.61}, {"atom": "H", "depth_Å": 1.37, "off_the_line_by_Å": 1.04, "bonded_to": "1 Si", "its_shortest_bond_Å": 1.48, "Bader_charge_e": -0.61}, {"atom": "Si", "depth_Å": 2.13, "off_the_line_by_Å": 1.83, "bonded_to": "2 Si and 2 H", "its_shortest_bond_Å": 1.48, "Bader_charge_e": 1.35}, {"atom": "Si", "depth_Å": 4.84, "off_the_line_by_Å": 1.6, "bonded_to": "4 Si", "its_shortest_bond_Å": 2.34}], "outcome_in_r²SCAN": "The Ar hasn't left by the end, when it's 4.5 Å beneath the host's top, with 0.3 eV of kinetic energy. Once relaxed it lies 4.6 Å beneath the host's top, 2.77 Å from the nearest Si. Nothing leaves within 405 fs. Once relaxed, atoms of the slab that have moved by over 1 Å: 4 Si, 2 Cl and 5 H (the deepest began 7.6 Å beneath the host's top), of which 3 took a like atom's place (1 with no change of bonds, as when a group turns). The furthest move is 2.98 Å. Bonds between its remaining atoms that are broken: 3 Si–Si and 2 Si–H. New ones: 3 Si–Si and 2 Si–H (1.48 to 2.68 Å).", "the_trajectory_in_r²SCAN": {"fs": 405, "steps": 400, "the_projectile's_greatest_depth_Å": 5.35, "its_closest_approaches_Å": {"Cl": 2.52, "H": 1.61, "Si": 1.97}, "falls_to_a_lower_electronic_state": ["0.01 eV at 70 fs", "0.23 eV at 143 fs", "0.10 eV at 181 fs", "0.03 eV at 322 fs"], "greatest_kinetic_energy_of_one_of_the_slab's_atoms_eV": {"Si": {"in_the_trajectory": 1.48, "from_a_head-on_collision_of_two_free_atoms": 24.24}, "H": {"in_the_trajectory": 2.13, "from_a_head-on_collision_of_two_free_atoms": 2.4}, "Cl": {"in_the_trajectory": 0.27, "from_a_head-on_collision_of_two_free_atoms": 24.91}}, "where_the_energy_is_at_the_end_eV": {"the_motion_of_all_that_left": 0.0, "the_motion_of_all_that_stayed": 4.36, "potential_energy": 15.15, "taken_up_by_friction": 5.19, "lost_in_changes_of_electronic_state": 0.35, "lost_by_the_total's_error": -0.05}, "some_steps": {"columns": ["fs", "the projectile's depth, Å", "its kinetic energy, eV", "its nearest atom, Å", "the slab's kinetic energy, eV", "the potential energy, eV"], "rows": [[1.2, -3.79, 25.01, "Cl 3.71", 0.0, -0.01], [7.1, -3.14, 24.98, "Cl 3.25", 0.0, 0.02], [13.0, -2.49, 24.8, "Cl 2.86", 0.0, 0.2], [18.9, -1.85, 24.37, "Cl 2.60", 0.02, 0.61], [24.9, -1.2, 23.89, "H 2.37", 0.1, 1.02], [31.0, -0.56, 23.15, "H 1.89", 0.25, 1.59], [37.1, 0.07, 20.67, "H 1.62", 0.71, 3.63], [43.7, 0.69, 16.62, "H 1.73", 3.71, 4.65], [75.6, 3.18, 9.95, "Si 2.43", 3.94, 11.08], [92.9, 4.19, 4.13, "Si 2.09", 4.92, 15.9], [99.3, 4.43, 2.16, "Si 1.98", 5.65, 17.13], [220.3, 5.12, 0.25, "H 2.78", 6.71, 15.86], [382.2, 4.56, 0.15, "H 2.64", 4.21, 15.51]]}}, "the_hardest_collision": {"about": "The step with the greatest force on the projectile, before anything had left. Its potential energy counts from the slab at rest and the projectile far away, and is a single point in each method on r²SCAN's structures. ", "fs": 92.9, "depth_Å": 4.19, "nearest_atom": "Si", "distance_Å": 2.09, "r²SCAN_force_eV_per_Å": 8.2, "the_projectile's_kinetic_energy_eV": 4.13, "potential_energy_eV": {"r²SCAN": 15.89, "r²SCAN+rVV10": 15.65, "PBEsol": 13.83, "RPBE": 15.96}, "the_methods'_spread": "2.13 eV, which is 9% of the impact's energy"}, "afterwards": {"about": "The slab was relaxed in r²SCAN to forces of 0.07 eV/Å, which can leave a few tenths of an eV of strain. The lasting energy is that of this slab over the untouched slab's and the free projectile's. The other methods' are single points on r²SCAN's structures. One k-point couples the damage to its periodic images, so each method's value includes +0.45 eV, by which a shifted 2×2 mesh changes r²SCAN's on the same structures.", "methods_on_its_sign": "they agree", "starting_places_with_no_like_atom_within_1_Å": "4 Si, 2 Cl and 2 H", "the_projectile's_place": "0.33 -1.16 -4.56", "the_furthest_moves_of_over_1_Å": ["H from 0.91 -0.51 -1.37 to -0.26 -3.00 -2.54", "H from -0.35 -3.64 -2.77 to 1.65 -3.99 -1.51", "H from -2.03 2.54 -1.71 to -0.56 1.02 -0.93", "H from -0.40 0.99 -0.89 to 1.06 -0.22 -1.44", "Si from -0.79 -1.39 -4.84 to -2.31 -0.78 -5.35", "Si from 0.57 -0.03 -6.19 to 0.79 0.85 -7.02", "Si from 0.58 -2.77 -3.53 to 1.23 -3.09 -2.61", "Cl from -2.40 -0.36 0.99 to -3.48 -0.29 1.34", "Si from -0.77 1.30 -7.59 to -1.46 0.77 -6.88", "Cl from -1.22 -3.24 -0.09 to -1.06 -2.16 0.15"]}, "starting_structure": {"about": "36 atoms at and beneath the first contact, relaxed in r²SCAN. All places are in Cartesian Å, with x and y from the aim, and z from the host's top. The line of flight crosses x = y = 0 at z = 3.06.", "cell": [[10.872, 10.872, 0.0], [-10.872, 10.872, 0.0], [0.0, 0.0, 26.3]], "r²SCAN_gap_on_these_k-points_eV": 1.67, "atoms": ["Cl 3.21 4.80 1.07", "Cl -2.40 -0.36 0.99", "Cl -4.35 -3.02 0.90", "Cl 0.11 3.70 0.86", "Cl 2.59 1.64 0.24", "Si 1.97 3.58 0.00", "Cl -1.22 -3.24 -0.09", "Si -2.86 -2.03 -0.11", "H -4.04 3.78 -0.48", "H -4.80 1.52 -0.83", "H -0.40 0.99 -0.89", "H 4.13 -3.60 -0.99", "H 2.61 -2.17 -1.11", "H 4.56 3.35 -1.19", "Si -4.90 2.91 -1.33", "H 0.91 -0.51 -1.37", "H -4.70 -0.37 -1.69", "H -2.03 2.54 -1.71", "H 0.65 5.34 -1.94", "H 0.65 -5.53 -1.94", "Si 1.84 -1.40 -2.12", "Si -1.01 1.53 -2.13", "Si -3.65 -1.31 -2.19", "Si 1.67 4.28 -2.21", "H -2.27 5.26 -2.25", "H 4.10 0.80 -2.61", "H -0.35 -3.64 -2.77", "Si -2.14 -0.03 -3.46", "Si 3.25 -0.08 -3.46", "Si 0.52 2.68 -3.48", "Si 0.58 -2.77 -3.53", "Si 1.92 1.32 -4.81", "Si -3.47 1.35 -4.83", "Si -0.79 -1.39 -4.84", "Si -0.83 4.00 -4.87", "Si 0.57 -0.03 -6.19"]}, "notes_on_the_results": {"doubts": ["The run reached its limit of steps at 405 fs, while an atom was still fast or loose or might rebound, so more might yet have happened."]}, "run_times": ["r²SCAN relaxation in VASP (184 atoms): 658 s on 32 vCPUs (Intel Xeon).", "single points of a free atom or molecule in VASP, in several spin states (r²SCAN) (1 atoms): 32 s on 16 vCPUs (AMD EPYC).", "a leg of a r²SCAN trajectory in VASP, 8 runs (185 atoms): 6,823 to 7,466 s each on 32 vCPUs (AMD EPYC, Intel Xeon).", "single points in VASP (r²SCAN, r²SCAN+rVV10, PBEsol, RPBE), 3 runs (184 to 185 atoms): 442 to 1,049 s each on 32 vCPUs (AMD EPYC, Intel Xeon).", "single points of a free atom or molecule in VASP, in several spin states (r²SCAN, r²SCAN+rVV10, PBEsol, RPBE) (1 atoms): 54 s on 16 vCPUs (AMD EPYC).", "r²SCAN relaxation in VASP, after an impact (185 atoms): 7,649 s on 32 vCPUs (Intel Xeon).", "single point in VASP (r²SCAN), 2 runs (184 to 185 atoms): 515 to 521 s each on 32 vCPUs (AMD EPYC).", "r²SCAN single point in VASP, with Bader's charges by critic2 (184 atoms): 251 s on 32 vCPUs (Intel Xeon)."]}